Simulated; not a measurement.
{"formula": "YZn3N3", "space_group": "P6_3/mmc", "property": "Seebeck coefficient against doping and temperature", "of": {"carriers": "electrons"}, "method": {"name": "Boltzmann equation at a constant relaxation time, on r²SCAN's bands with spin–orbit coupling", "program": "The DFT code and BoltzTraP2 26.3.1", "known_error": "In our tests on 18 doped crystals with gaps under 1 eV in r²SCAN, it missed 76 measured coefficients by 24 μV/K in the median, and nine in ten by under 100. Our checks add no k-points between the lines that a note describes, so a value can occasionally be off by several times what they show, above all where many bands cross near an edge, as in a supercell."}, "notes": ["Each mass is that of one parabolic band with as many electrons and the same conductivity or Seebeck coefficient. Those are of the electrons alone, and count the undoped crystal's own among them.", "The values without an axis are for grains of all orientations side by side.", "While one sign of carrier conducts, the coefficient depends on how the relaxation time changes with energy, and not on its length. The second set of values has scattering in proportion to the density of states, which in doped crystals missed measurements by more, nearly always falling short, and sometimes had the wrong sign.", "The highest power factor is sought among the dopings of 10¹⁷ to 10²¹ per cm³ that give the coefficient the carriers' own sign, and leave the Fermi level within 0.5 eV of the gap.", "Doping only moves the Fermi level in the static crystal's bands, which is crude at 10²¹ per cm³. Phonon drag and polarons are left out, and whether the crystal can be so doped or so heated isn't calculated."], "values": {"net_doping_per_cm3": [1e+18, 1e+19, 1e+20, 1e+21], "seebeck_coefficient_microvolt_per_K": {"300 K": [-264, -102, -31, null], "600 K": [-356, -174, -58, null], "900 K": [-409, -225, -84, null]}, "seebeck_coefficient_with_scattering_by_density_of_states_microvolt_per_K": {"300 K": [-214, -63, null, null], "600 K": [-299, -121, null, null], "900 K": [-350, -164, -33, null]}, "seebeck_coefficient_by_axis_microvolt_per_K": {"a": {"300 K": [-263, -100, -28, null], "600 K": [-354, -171, -55, null], "900 K": [-404, -222, -82, null]}, "c": {"300 K": [-266, -105, -37, null], "600 K": [-361, -178, null, null], "900 K": [-419, -231, null, null]}}, "conductivity_over_relaxation_time_1e18_per_ohm_m_s": {"300 K": [0.16, 1.5, 11, null], "600 K": [0.15, 1.4, 11, null], "900 K": [0.14, 1.3, 10, null]}, "conductivity_over_relaxation_time_by_axis_1e18_per_ohm_m_s": {"a": {"300 K": [0.17, 1.5, 11, null], "600 K": [0.15, 1.4, 10, null], "900 K": [0.14, 1.3, 10, null]}, "c": {"300 K": [0.14, 1.4, 11, null], "600 K": [0.14, 1.3, 11, null], "900 K": [0.13, 1.2, 10, null]}}, "undoped_seebeck_coefficient_microvolt_per_K": {"600 K": -530, "900 K": -344}, "undoped_seebeck_coefficient_with_scattering_by_density_of_states_microvolt_per_K": {"600 K": -779, "900 K": -518}, "undoped_seebeck_coefficient_by_axis_microvolt_per_K": {"a": {"600 K": -432, "900 K": -262}, "c": {"600 K": -797, "900 K": -566}}, "undoped_conductivity_over_relaxation_time_1e18_per_ohm_m_s": {"600 K": 0.00056, "900 K": 0.02}, "undoped_conductivity_over_relaxation_time_by_axis_1e18_per_ohm_m_s": {"a": {"600 K": 0.00061, "900 K": 0.022}, "c": {"600 K": 0.00045, "900 K": 0.016}}, "undoped_carriers_of_each_sign_per_cm3": {"600 K": 3200000000000000.0, "900 K": 1.3e+17}, "fermi_level_above_the_conduction_band_bottom_eV": {"300 K": [-0.01, 0.09, 0.37, null], "600 K": [-0.08, 0.06, 0.36, null], "900 K": [-0.18, 0.02, 0.35, null]}, "conductivity_mass_in_electron_masses": {"300 K": [0.18, 0.19, 0.26, null], "600 K": [0.19, 0.2, 0.27, null], "900 K": [0.21, 0.22, 0.28, null]}, "seebeck_mass_in_electron_masses": {"300 K": [0.16, 0.17, 0.22, null], "600 K": [0.17, 0.18, 0.21, null], "900 K": [0.18, 0.18, 0.21, null]}, "highest_power_factor_over_relaxation_time_1e10_W_per_m_K2_s": {"300 K": 1.6, "600 K": 4.4, "900 K": 7.9}, "doping_at_that_power_factor_per_cm3": {"300 K": 6e+18, "600 K": 2e+19, "900 K": 4e+19}, "seebeck_coefficient_at_that_power_factor_microvolt_per_K": {"300 K": -133, "600 K": -133, "900 K": -133}, "gap_of_these_bands_eV": 0.93}, "structure": {"cell": {"a": 3.4, "c": 17.219}, "sites": [["Y", "2a", 0, 0, 0], ["Zn", "2c", "1/3", "2/3", 0.25], ["Zn", "4f", "1/3", "2/3", 0.6329], ["N", "2d", "1/3", "2/3", 0.75], ["N", "4f", "1/3", "2/3", 0.0802]], "relaxed_in": "r²SCAN", "starting_structure": "a guess, made by putting other elements into a structure that a learned potential had relaxed, and scaling its cell"}, "ground_state": {"method": "r²SCAN", "program": "dft", "energy_above_hull_meV_per_atom": 0, "magnetic_order": "none"}, "notes_on_the_results": {"notes": ["The bands have a gap of 0.93 eV, against a gap of 0.94 eV without spin–orbit coupling.", "The sums count the calculated bands' states within 1.2 eV of the band edges, with BoltzTraP2's limit on the Fermi function's argument (fd._FD_XMAX) set to 60. For the second set, our script finds the mean squared velocity at each energy in bins of 0.005 meV, on up to eight randomly shifted k-meshes.", "BoltzTraP2 interpolated the bands from 66 k-points that symmetry leaves distinct, and misses further points near the edges by about 2 meV. The crystal's lattice planes lie up to 17.2 Å apart, so each k-point near a band edge was put on a line of 12 across the zone, at right angles to those planes. As a check, the sums were repeated with lines of half as many, and with a Fourier series that is smoother from one line to the next, each time with other random shifts. That changes the given tables of Seebeck coefficients and conductivities by 5% or less, with a coefficient's size taken as at least 86 μV/K and at most 500. Any that it changes by over 5%, or doesn't give, is null, as is an axis's coefficient wherever its conductivity is. So is any mass or power factor that rests on one, or itself changes by over 10%, or whose best doping isn't settled.", "The undoped values hang on the gap, and the coefficient above all on the assumption that electrons and holes have the same relaxation time. At 600 K they hold only for a perfect crystal, since a real one's defects can outnumber so few carriers. At 300 K so few carriers cross the gap that they aren't given.", "A Seebeck coefficient is also null where the Fermi level would lie over 0.5 eV beyond the gap, which wasn't calculated.", "The remaining notes are on the crystal's structure and ground state.", "At its size, the gap in r²SCAN is typically 20 to 40% too narrow, by our tests, and can be under half the real one."]}, "run_times": {"this_property": ["r²SCAN+SOC single point with band energies, 3 runs (14 atoms, 162 k-points): from 12 s (bands at 32 k-points) to 16 s (bands at 30 k-points) on 16 vCPUs (AMD EPYC), summing to 40 s.", "r²SCAN+SOC single point with band energies (14 atoms, 162 k-points, bands at 28 k-points): 95 s on 4 vCPUs (Intel Xeon).", "BoltzTraP2, band interpolation and Boltzmann transport, 3 runs (14 atoms, 11 bands): from 10 s (66 irreducible k-points) to 12 s (54 irreducible k-points) on 4 vCPUs (AMD EPYC), summing to 33 s.", "Together these used 19 vCPU-minutes."]}}